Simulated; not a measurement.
{"formula": "Hf5Al11", "space_group": "P4mm", "property": "Bader charges", "method": {"name": "r²SCAN, with Bader's analysis of the density", "program": "our DFT code", "known_error": "In our tests on over 100 crystals, our DFT code's and VASP's mean charges of an element differed by 0.01 e in the median, and by about 0.3 e at most, in perchlorates, where our DFT code's match a calculation with all the electrons."}, "notes": ["Sites are numbered by element in the order of the structure's list, and are given only where an element's atoms differ by 0.05 e or more.", "A Bader charge is not an oxidation state: in a salt it's usually smaller, and in an alloy it also counts how the atoms share the space.", "Our own script averages the atoms' charges, and gives any maximum of the density on a bond between two like atoms of a non-metal or metalloid to those atoms.", "Electrons between the atoms, as in an electride, count as an atom's unless the density has a maximum there.", "The values leave out spin–orbit coupling."], "structure": {"cell": {"a": 4.043, "c": 16.943}, "sites": [["Hf", "1a", 0, 0, 0], ["Hf", "1a", 0, 0, 0.2382], ["Hf", "1a", 0, 0, 0.481], ["Hf", "1b", 0.5, 0.5, 0.4976], ["Hf", "1b", 0.5, 0.5, 0.7386], ["Al", "1a", 0, 0, 0.7421], ["Al", "1b", 0.5, 0.5, 0.2408], ["Al", "1b", 0.5, 0.5, 0.9916], ["Al", "2c", 0.5, 0, 0.1176], ["Al", "2c", 0.5, 0, 0.3631], ["Al", "2c", 0.5, 0, 0.6167], ["Al", "2c", 0.5, 0, 0.8684]], "relaxed_in": "r²SCAN", "starting_structure": "a guess, made by putting other elements into another crystal's structure, and relaxing or resizing it with learned potentials"}, "values": {"mean_charges_e": {"Hf": 0.65, "Al": -0.3}, "charges_of_unlike_sites_e": {"Hf1": 0.71, "Hf2": 0.74, "Hf3": 0.52, "Hf4": 0.57, "Hf5": 0.73, "Al1": -0.25, "Al2": -0.33, "Al3": -0.21, "Al4": -0.29, "Al5": -0.34, "Al6": -0.41, "Al7": -0.19}, "mean_basin_volumes_Å3": {"Hf": 17.2, "Al": 17.3}}, "ground_state": {"method": "r²SCAN", "program": "our DFT code", "energy_above_hull_meV_per_atom": 73, "magnetic_order": "none"}, "run_times": {"this_property": ["Our DFT code, r²SCAN single point with Bader charges (16 atoms, 288 k-points): 83 s on 4 vCPUs (Intel Xeon)."]}}